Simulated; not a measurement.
{"formula": "Co2AuTa4Se12", "space_group": "C2/m", "property": "orbital make-up of the electronic states", "method": {"name": "r²SCAN+rVV10, with Löwdin's projections of the states", "program": "our DFT code", "known_error": "In our tests on 61 crystals, our DFT code and VASP agreed within 0.05 eV on a centre and 1 point on a share nine times in ten, but another choice of orbitals often changes a share by 10 to 60% of itself, and typically moves a centre by 0.1 eV, or by 0.3 for an early metal's d and 0.7 for a metal's p."}, "notes": ["Our DFT code projects the states on free atoms' orbitals, made orthogonal by Löwdin's method, and our own script averages over energy, so counts and shares are approximate.", "A shell's centre is the mean energy of the middle 80% of its filled states, over all its element's atoms, and its marks are the means around their 10% and 90% points. Its count includes its share of the bonds, so a formally empty shell has one too.", "Energies are from the Fermi level, and states are counted down to −12 eV, or −17 for Ta 5d and Se 4p. A shell may have gaps between its marks, so its centre is a mean and needn't be a level. Weight in a distant band can pull a mark far out, and the centre too.", "Densities of states are of both spins, and are converged to about 5%, except beside narrow peaks and in dips. Those at the Fermi level are averaged over about 0.1 eV, so beside a steep edge they take in its tail.", "The rest of the states lies in shells that aren't named, such as most elements' outer s, or in no orbital, as between the atoms. Most metals' empty p shells aren't projected on, so their neighbours' counts and shares take in part of that weight.", "These states are calculated without spin–orbit coupling, which would split Au 5d, Se 4p and Ta 5d."], "structure": {"cell": {"a": 13.087, "b": 3.413, "c": 19.275, "beta": 108.53}, "sites": [["Co", "4i", 0.2293, 0, 0.2823], ["Au", "2a", 0, 0, 0], ["Ta", "4i", 0.2571, 0, 0.5922], ["Ta", "4i", 0.3742, 0, 0.8457], ["Se", "4i", 0.0336, 0, 0.8794], ["Se", "4i", 0.1283, 0, 0.4525], ["Se", "4i", 0.1949, 0, 0.0771], ["Se", "4i", 0.1835, 0, 0.7627], ["Se", "4i", 0.3768, 0, 0.3915], ["Se", "4i", 0.4007, 0, 0.7171]], "relaxed_in": "r²SCAN+rVV10", "starting_structure": "a guess, made by putting other elements into another crystal's structure, and relaxing or resizing it with learned potentials"}, "values": {"filled_shells": {"Co 3d": {"electrons_per_atom": 7.8, "centre_eV": -2.24, "lower_mark_eV": -4.4, "upper_mark_eV": -1.2}, "Au 5d": {"electrons_per_atom": 9.3, "centre_eV": -5.72, "lower_mark_eV": -6.9, "upper_mark_eV": -3.6}, "Ta 5d": {"electrons_per_atom": 3.9, "centre_eV": null, "lower_mark_eV": null, "upper_mark_eV": -1.1}, "Se 4p": {"electrons_per_atom": 4.3, "centre_eV": -3.89, "lower_mark_eV": -6.3, "upper_mark_eV": -1.7}}, "states_at_the_fermi_level_per_eV_per_atom": 0.22, "mean_states_per_eV_per_atom_in_ranges_from_the_fermi_level": {"−1.5 to 0 eV": 0.38, "−0.3 to 0 eV": 0.17, "0 to 0.3 eV": 0.28, "0 to 1.5 eV": 0.54}, "shares_at_the_fermi_level_percent": {"Se 4p": 39, "Ta 5d": 31, "Co 3d": 16, "Au 5d": 7, "the rest": 8}, "states_at_the_fermi_level_per_eV_per_atom_of_its_element": {"Co 3d": 0.33, "Au 5d": 0.28, "Ta 5d": 0.33, "Se 4p": 0.14}}, "ground_state": {"method": "r²SCAN+rVV10", "program": "our DFT code", "energy_above_hull_meV_per_atom": 7, "magnetic_order": "none"}, "notes_on_the_results": {"notes": ["Part of Ta 5d lies far down, among the s bands, which pull its lower mark down to −9.7 eV, and can pull its centre too, which comes out at −3.73 eV, so neither is given as a value.", "Within 1.5 eV of the Fermi level the density of states, per eV and atom and averaged over about 0.1 eV, is highest (1.15) at −1.35 eV. Within 1.5 eV of the Fermi level it is lowest (0.045) at −0.40 eV."]}, "run_times": {"this_property": ["Our DFT code, r²SCAN+rVV10 single point with density of states (19 atoms, 11×11×11 k-mesh, 20×20×20 k-mesh for the density of states): 10 min on 16 vCPUs (AMD EPYC)."]}}